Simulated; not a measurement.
{"material": "Pmn2₁ Cu₂HgSiS₄(010) on Pmn2₁ Ag₃AsS₄(010)", "family": "junctions of semiconductors and insulators", "design": {"substrate": "Ag3AsS4", "film": "Cu2HgSiS4", "fit": 1}, "method": "One abrupt interface between two stoichiometric slabs in vacuum, at 0 K, with the film strained to the substrate. Indices are on the axes of each space group's standard setting. Each crystal was relaxed beforehand in r²SCAN+rVV10 in VASP. The learned potential PET-MAD ranked its faces and endings, and with D3 chose the arrangement, and but for magnetic metals and some other magnets set the film's thinning and inner displacements and each slab's far face, which DFT holds as they are. r²SCAN+rVV10 in our DFT code (PAW, 480 eV, dipole correction) relaxed up to 6 Å on each side of the interface, and the same atoms of each slab alone, for up to three pairs of endings. The values are those of the pair with the highest work of separation less the cost of its two cuts, which is the potential's less what the bare slabs gain in DFT. Band edges are those of the unstrained bulk crystals in HSE06, plus any spin–orbit shift from r²SCAN in VASP, lined up by the atoms' potentials in each slab's middle, and followed to the interface along any field there.", "check_against_measurements": {"summary": "The valence offsets were compared with published measurements on 103 pairs, whatever face was measured, and the conduction offsets on 40, many of them derived from measured gaps. They were 0.91 and 0.93 eV off (root mean square). Half of the valence offsets were within 0.38 eV, but 19 missed by over 1 eV, and the worst by 3.9 eV. Sorted afterwards, those with a face that is said to be made neutral by a partly filled plane, or with a warning of a field, did no better than predicting no change, and those with a gap of over 6 eV were about 1.2 eV off. The work and the dipole are unchecked. About a fifth of the library was added after this comparison: most of its magnets, ordered alloys and semimetals, every crystal of over 24 atoms, and those with Pr, Nd or a noble gas.", "properties": {"valence offset": {"bar": "missed, with a mean error in a change of 0.92 eV, against a bar of 0.35 and 1.76 for predicting no change", "least_change_taken_as_resolved": "0.95 eV"}, "conduction offset": {"bar": "missed, with a mean error in a change of 0.70 eV, against a bar of 0.35 and 1.42 for predicting no change", "least_change_taken_as_resolved": "0.95 eV"}}}, "warnings": ["Nothing tests how far the two crystals would react in time, or whether this interface could be grown. Other faces, endings or oxygen contents can give very different values."], "substrate": {"formula": "Ag3AsS4", "space_group": "Pmn2_1", "lattice_lengths_A": [7.725, 6.966, 6.558], "face": "(010)", "cells_in_the_ending": 1, "outer_planes_before_relaxing": "S₂, Ag₂ at 0.3 Å, AgAsS at 1.2 Å, S at 1.7 Å", "on_the_relaxed_bare_face": "each element's outermost atom lies at a depth of 0.0 Å for S, 1.0 Å for Ag and 1.1 Å for As", "hse06_gap_eV": 1.59, "r2scan_rvv10_gap_without_spin_orbit_coupling_eV": 0.87, "spin_orbit_coupling_included": true, "bare_ionisation_energy_eV": 6.25, "bare_electron_affinity_eV": 4.66}, "film": {"formula": "Cu2HgSiS4", "space_group": "Pmn2_1", "lattice_lengths_A": [7.58, 6.42, 6.249], "face": "(010)", "cells_in_the_ending": 1, "outer_planes_before_relaxing": "Cu₂S₂, SiS at 0.9 Å, HgS at 1.2 Å", "on_the_relaxed_bare_face": "each element's outermost atom lies at a depth of 0.0 Å for S, 0.7 Å for Cu, 0.9 Å for Si and 1.0 Å for Hg", "note": "The lattice lengths are the unstrained crystal's, and the bare levels the strained film's.", "hse06_gap_eV": 1.64, "r2scan_rvv10_gap_without_spin_orbit_coupling_eV": 0.74, "spin_orbit_coupling_included": true, "bare_ionisation_energy_eV": 5.9, "bare_electron_affinity_eV": 4.26}, "fit": "1 cell of Cu₂HgSiS₄(010) on 1 of Ag₃AsS₄(010), with [001] along [001], in 50.7 Å² and 128 atoms; the film is strained by +4.9% and +1.9% in the plane and −2.8% along its normal", "values": {"valence_offset_eV": 0.17, "conduction_offset_eV": 0.22, "work_of_separation_J_per_m2": 0.68, "shortest_distance_across_A": 2.3, "interface_dipole_eV": -0.18, "alignment": "staggered (type II), with the lower conduction edge in Ag₃AsS₄ and the higher valence edge in Cu₂HgSiS₄"}, "standard_errors": {}, "definitions": {"valence_offset_eV": "The film's valence edge less the substrate's.", "conduction_offset_eV": "The film's conduction edge less the substrate's.", "work_of_separation_J_per_m2": "The energy to part the interface into two relaxed slabs, with the film still strained.", "shortest_distance_across_A": "The shortest distance between an atom of the substrate and one of the film.", "interface_dipole_eV": "How far joining raises the film's levels against the substrate's, from where a common vacuum level puts them."}, "search": ["the learned potential PET-MAD, with D3's dispersion, relaxed 32 placings, and has a work of separation of 0.67 J/m² for this one", "Ag₃AsS₄ ends, before relaxing and in one cell of its face, in S₂, Ag₂ at 0.3 Å, AgAsS at 1.2 Å, S at 1.7 Å", "Cu₂HgSiS₄ ends, before relaxing and in one cell of its face, in Cu₂S₂, SiS at 0.9 Å, HgS at 1.2 Å"], "other_endings": [], "bonding": "shortest distance across 2.30 Å (Cu–S, the film's atom first); contacts within 1.17 times their covalent radii and 0.7 Å of both atoms' shortest: Cu–S 3.9 per nm² at 2.30 Å, S–Ag 3.9 per nm² at 2.62 Å", "structure": {"cell_A": [[6.558, 0.0, 0.0], [0.0, 7.725, 0.0], [0.0, 0.0, 64.0]], "symbols": "S S Ag Ag As S Ag S S Ag S As Ag Ag S S S S Ag Ag As S Ag S S Ag S As Ag Ag S S S S Ag Ag As S Ag S S Ag S As Ag Ag S S S S Ag Ag As S Ag S S Ag S As Ag Ag S S S S Cu Cu S Si Hg S S Hg Si S Cu Cu S S S S Cu Cu S Si Hg S S Hg Si S Cu Cu S S S S Cu Cu S Si Hg S S Hg Si S Cu Cu S S S S Cu Cu S Si Hg S S Hg Si S Cu Cu S S", "substrate_atoms": 64, "positions_from_the_learned_potential_A": [[6.11, 2.11, 6.6], [6.11, 5.63, 6.61], [3.9, 1.76, 7.56], [3.9, 5.95, 7.57], [0.22, 3.87, 7.73], [2.41, 3.86, 7.67], [6.39, 0.01, 8.02], [2.48, 0.0, 8.54], [5.9, 3.86, 9.77], [3.29, 3.86, 10.08], [5.66, 7.72, 10.47], [3.47, 7.72, 10.5], [0.34, 2.12, 11.27], [0.34, 5.61, 11.27], [2.79, 1.78, 11.57], [2.79, 5.94, 11.57], [6.07, 2.08, 13.7], [6.07, 5.64, 13.7], [3.62, 1.75, 14.01], [3.62, 5.98, 14.01], [0.19, 3.86, 14.8], [2.37, 3.86, 14.81], [6.53, 0.0, 15.06], [2.55, 0.0, 15.45], [5.83, 3.86, 16.8], [3.25, 3.86, 17.18], [5.65, 0.0, 17.43], [3.47, 0.0, 17.44], [0.34, 2.12, 18.23], [0.34, 5.61, 18.23], [2.79, 1.78, 18.54], [2.79, 5.94, 18.54], [6.07, 2.08, 20.67], [6.07, 5.64, 20.67], [3.62, 1.75, 20.97], [3.62, 5.98, 20.97], [0.19, 3.86, 21.77], [2.37, 3.86, 21.77], [6.53, 0.0, 22.03], [2.55, 0.0, 22.41], [5.83, 3.86, 23.76], [3.25, 3.86, 24.14], [5.65, 0.0, 24.4], [3.47, 0.0, 24.4], [0.34, 2.12, 25.2], [0.34, 5.61, 25.2], [2.79, 1.78, 25.51], [2.79, 5.94, 25.51], [6.07, 2.08, 27.63], [6.07, 5.64, 27.63], [3.61, 1.68, 27.96], [3.61, 6.04, 27.96], [0.19, 3.86, 28.74], [2.38, 3.86, 28.72], [6.48, 7.72, 29.0], [2.54, 7.72, 29.46], [5.77, 3.86, 30.7], [3.09, 3.86, 31.12], [5.73, 0.0, 31.41], [3.55, 7.72, 31.42], [0.41, 2.22, 32.15], [0.4, 5.51, 32.16], [2.85, 1.79, 32.54], [2.85, 5.93, 32.54], [2.7, 6.02, 57.4], [2.7, 1.72, 57.39], [0.56, 5.95, 56.74], [0.56, 1.77, 56.74], [5.74, 7.72, 56.87], [3.59, 0.0, 56.48], [3.7, 3.87, 56.37], [6.32, 3.86, 56.26], [3.13, 7.72, 54.35], [0.54, 7.72, 54.42], [0.36, 3.86, 54.19], [2.5, 3.86, 53.97], [3.69, 5.76, 53.31], [3.69, 1.96, 53.3], [6.02, 5.59, 53.26], [6.02, 2.13, 53.25], [2.72, 6.0, 51.2], [2.72, 1.71, 51.2], [0.39, 5.81, 51.13], [0.39, 1.91, 51.13], [5.77, 7.72, 50.46], [3.61, 7.72, 50.24], [3.74, 3.86, 50.06], [6.33, 3.86, 50.05], [3.05, 7.72, 48.16], [0.46, 7.72, 48.15], [0.33, 3.86, 47.97], [2.49, 3.86, 47.75], [3.67, 5.77, 47.08], [3.66, 1.94, 47.07], [6.0, 5.57, 47.01], [6.0, 2.14, 47.01], [2.72, 6.0, 44.96], [2.72, 1.71, 44.96], [0.39, 5.81, 44.89], [0.39, 1.91, 44.89], [5.77, 7.72, 44.22], [3.61, 7.72, 44.0], [3.74, 3.86, 43.82], [6.33, 3.86, 43.81], [3.05, 7.72, 41.92], [0.46, 7.72, 41.91], [0.33, 3.86, 41.73], [2.49, 3.86, 41.51], [3.67, 5.77, 40.84], [3.66, 1.94, 40.83], [6.0, 5.57, 40.77], [6.0, 2.14, 40.77], [2.73, 6.0, 38.72], [2.73, 1.71, 38.72], [0.41, 5.83, 38.67], [0.4, 1.88, 38.67], [5.78, 7.72, 37.97], [3.63, 7.72, 37.76], [3.79, 3.85, 37.61], [6.36, 3.86, 37.63], [3.06, 7.72, 35.69], [0.49, 0.0, 35.65], [0.32, 3.86, 35.55], [2.48, 3.86, 35.3], [3.68, 5.74, 34.66], [3.68, 1.98, 34.66], [5.99, 5.57, 34.6], [5.99, 2.16, 34.6]], "relaxed_positions_A": [[6.11, 2.11, 6.6], [6.11, 5.63, 6.61], [3.9, 1.76, 7.56], [3.9, 5.95, 7.57], [0.22, 3.87, 7.73], [2.41, 3.86, 7.67], [6.39, 0.01, 8.02], [2.48, 0.0, 8.54], [5.9, 3.86, 9.77], [3.29, 3.86, 10.08], [5.66, 7.72, 10.47], [3.47, 7.72, 10.5], [0.34, 2.12, 11.27], [0.34, 5.61, 11.27], [2.79, 1.78, 11.57], [2.79, 5.94, 11.57], [6.07, 2.08, 13.7], [6.07, 5.64, 13.7], [3.62, 1.75, 14.01], [3.62, 5.98, 14.01], [0.19, 3.86, 14.8], [2.37, 3.86, 14.81], [6.53, 0.0, 15.06], [2.55, 0.0, 15.45], [5.83, 3.86, 16.8], [3.25, 3.86, 17.18], [5.65, 0.0, 17.43], [3.47, 0.0, 17.44], [0.34, 2.12, 18.23], [0.34, 5.61, 18.23], [2.79, 1.78, 18.54], [2.79, 5.94, 18.54], [6.07, 2.08, 20.67], [6.07, 5.64, 20.67], [3.62, 1.75, 20.97], [3.62, 5.98, 20.97], [0.19, 3.86, 21.77], [2.37, 3.86, 21.77], [6.53, 0.0, 22.03], [2.55, 0.0, 22.41], [5.83, 3.86, 23.76], [3.25, 3.86, 24.14], [5.65, 0.0, 24.4], [3.47, 0.0, 24.4], [0.34, 2.12, 25.2], [0.34, 5.61, 25.2], [2.79, 1.78, 25.51], [2.79, 5.94, 25.51], [6.07, 2.08, 27.63], [6.07, 5.64, 27.63], [3.61, 1.69, 27.95], [3.61, 6.03, 27.95], [0.19, 3.86, 28.74], [2.38, 3.86, 28.72], [6.48, 7.72, 28.98], [2.54, 7.72, 29.45], [5.79, 3.86, 30.71], [3.13, 3.86, 31.13], [5.72, 0.0, 31.4], [3.54, 7.72, 31.41], [0.41, 2.19, 32.16], [0.41, 5.53, 32.16], [2.86, 1.79, 32.53], [2.86, 5.93, 32.53], [2.71, 6.02, 57.41], [2.72, 1.72, 57.41], [0.57, 5.95, 56.76], [0.57, 1.77, 56.75], [5.75, 7.73, 56.88], [3.61, 0.0, 56.49], [3.71, 3.87, 56.38], [6.33, 3.86, 56.28], [3.14, 7.72, 54.37], [0.55, 7.72, 54.44], [0.37, 3.86, 54.2], [2.51, 3.86, 53.98], [3.7, 5.76, 53.33], [3.7, 1.96, 53.32], [6.03, 5.6, 53.27], [6.03, 2.13, 53.27], [2.73, 6.0, 51.22], [2.73, 1.71, 51.21], [0.4, 5.81, 51.15], [0.4, 1.91, 51.14], [5.78, 7.72, 50.47], [3.62, 7.72, 50.26], [3.75, 3.86, 50.07], [6.34, 3.86, 50.07], [3.06, 7.72, 48.18], [0.48, 7.72, 48.17], [0.34, 3.86, 47.99], [2.5, 3.86, 47.77], [3.68, 5.77, 47.1], [3.67, 1.94, 47.09], [6.01, 5.58, 47.03], [6.01, 2.14, 47.03], [2.73, 6.0, 44.98], [2.73, 1.71, 44.97], [0.4, 5.81, 44.91], [0.4, 1.91, 44.9], [5.78, 7.72, 44.23], [3.62, 7.72, 44.02], [3.75, 3.86, 43.83], [6.34, 3.86, 43.83], [3.06, 7.72, 41.94], [0.48, 7.72, 41.93], [0.34, 3.86, 41.75], [2.5, 3.86, 41.53], [3.68, 5.77, 40.86], [3.67, 1.94, 40.85], [6.01, 5.58, 40.79], [6.01, 2.14, 40.79], [2.74, 6.0, 38.73], [2.73, 1.71, 38.73], [0.41, 5.83, 38.67], [0.4, 1.89, 38.67], [5.78, 7.72, 37.96], [3.62, 7.72, 37.77], [3.78, 3.86, 37.62], [6.34, 3.86, 37.63], [3.04, 7.72, 35.69], [0.47, -0.0, 35.64], [0.31, 3.86, 35.54], [2.48, 3.86, 35.31], [3.67, 5.75, 34.68], [3.68, 1.97, 34.68], [5.98, 5.56, 34.58], [5.98, 2.16, 34.58]], "largest_force_eV_per_A": 0.024}, "run_times": ["structure search with the learned potential PET-MAD and D3 (128 atoms): 256 s on 16 vCPUs (AMD EPYC).", "r²SCAN+rVV10 potentials and edges of a bulk crystal in our DFT code, 2 runs (16 atoms): 8 to 13 s each on 16 vCPUs (AMD EPYC).", "HSE06 band edges of a bulk crystal in our DFT code, 2 runs (16 atoms): 9 to 12 s each on 16 vCPUs (AMD EPYC, Intel Xeon).", "r²SCAN+rVV10 relaxation of a slab in our DFT code, 3 runs (64 to 128 atoms): 65 to 318 s each on 16 vCPUs (AMD EPYC, Intel Xeon).", "r²SCAN+rVV10 single point of a slab in our DFT code, 3 runs (64 to 128 atoms): 72 to 237 s each on 16 vCPUs (Intel Xeon)."]}